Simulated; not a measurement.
{"material": "P4/nmm WO₃(001) on P2₁/m HfSe₃(001)", "family": "junctions of semiconductors and insulators", "design": {"substrate": "HfSe3", "film": "WO3", "fit": 1}, "method": "One abrupt interface between two stoichiometric slabs in vacuum, at 0 K, with the film strained to the substrate. Indices are on the axes of each space group's standard setting. Each crystal was relaxed beforehand in r²SCAN+rVV10 in VASP. The learned potential PET-MAD ranked its faces and endings, and with D3 chose the arrangement, and but for magnetic metals and some other magnets set the film's thinning and inner displacements and each slab's far face, which DFT holds as they are. r²SCAN+rVV10 in our DFT code (PAW, 480 eV, dipole correction) relaxed up to 6 Å on each side of the interface, and the same atoms of each slab alone, for up to three pairs of endings. The values are those of the pair with the highest work of separation less the cost of its two cuts, which is the potential's less what the bare slabs gain in DFT. Band edges are those of the unstrained bulk crystals in HSE06, plus any spin–orbit shift from r²SCAN in VASP, lined up by the atoms' potentials in each slab's middle, and followed to the interface along any field there.", "check_against_measurements": {"summary": "The valence offsets were compared with published measurements on 103 pairs, whatever face was measured, and the conduction offsets on 40, many of them derived from measured gaps. They were 0.91 and 0.93 eV off (root mean square). Half of the valence offsets were within 0.38 eV, but 19 missed by over 1 eV, and the worst by 3.9 eV. Sorted afterwards, those with a face that is said to be made neutral by a partly filled plane, or with a warning of a field, did no better than predicting no change, and those with a gap of over 6 eV were about 1.2 eV off. The work and the dipole are unchecked. About a fifth of the library was added after this comparison: most of its magnets, ordered alloys and semimetals, every crystal of over 24 atoms, and those with Pr, Nd or a noble gas.", "properties": {"valence offset": {"bar": "missed, with a mean error in a change of 0.92 eV, against a bar of 0.35 and 1.76 for predicting no change", "least_change_taken_as_resolved": "0.95 eV"}, "conduction offset": {"bar": "missed, with a mean error in a change of 0.70 eV, against a bar of 0.35 and 1.42 for predicting no change", "least_change_taken_as_resolved": "0.95 eV"}}}, "warnings": ["Nothing tests how far the two crystals would react in time, or whether this interface could be grown. Other faces, endings or oxygen contents can give very different values."], "caution": "Some of these results are doubtful; see the notes after them.", "substrate": {"formula": "HfSe3", "space_group": "P2_1/m", "lattice_lengths_A": [5.377, 3.723, 9.495], "face": "(001)", "cells_in_the_ending": 1, "outer_planes_before_relaxing": "Se₂, Hf at 1.6 Å, Se at 2.6 Å", "on_the_relaxed_bare_face": "each element's outermost atom lies at a depth of 0.0 Å for Se and 1.6 Å for Hf", "hse06_gap_eV": 0.83, "r2scan_rvv10_gap_without_spin_orbit_coupling_eV": 0.45, "spin_orbit_coupling_included": true, "bare_ionisation_energy_eV": 5.63, "bare_electron_affinity_eV": 4.8}, "film": {"formula": "WO3", "space_group": "P4/nmm", "lattice_lengths_A": [5.302, 5.302, 3.92], "face": "(001)", "cells_in_the_ending": 1, "outer_planes_before_relaxing": "O, WO₄ at 2.0 Å, W at 2.3 Å (the cut goes through a plane of O₂, and leaves it partly filled, with O)", "on_the_relaxed_bare_face": "each element's outermost atom lies at a depth of 0.0 Å for O and 1.7 Å for W", "note": "The lattice lengths are the unstrained crystal's, and the bare levels the strained film's.", "hse06_gap_eV": 1.66, "r2scan_rvv10_gap_without_spin_orbit_coupling_eV": 0.94, "spin_orbit_coupling_included": true, "bare_ionisation_energy_eV": 8.78, "bare_electron_affinity_eV": 7.12}, "fit": "3 cells of WO₃(001) on 4 of HfSe₃(001), with [110] along [010], in 80.1 Å² and 240 atoms; the film is strained by −0.7% and −4.4% in the plane and +2.1% along its normal", "values": {"valence_offset_eV": -2.37, "conduction_offset_eV": -1.54, "work_of_separation_J_per_m2": 0.21, "shortest_distance_across_A": 3.08, "interface_dipole_eV": 0.78, "alignment": "a broken gap (type III), with the lower conduction edge in WO₃ and the higher valence edge in HfSe₃"}, "standard_errors": {"valence_offset_eV": 0.2, "conduction_offset_eV": 0.2, "interface_dipole_eV": 0.2}, "definitions": {"valence_offset_eV": "The film's valence edge less the substrate's.", "conduction_offset_eV": "The film's conduction edge less the substrate's.", "work_of_separation_J_per_m2": "The energy to part the interface into two relaxed slabs, with the film still strained.", "shortest_distance_across_A": "The shortest distance between an atom of the substrate and one of the film.", "interface_dipole_eV": "How far joining raises the film's levels against the substrate's, from where a common vacuum level puts them.", "standard_errors": "Rough allowances for tied endings, a field in a slab, charge in r²SCAN's bands or a semimetal's gap on the k-mesh. They aren't statistical, and leave out the method's own error."}, "search": ["the learned potential PET-MAD, with D3's dispersion, relaxed 32 placings, and has a work of separation of 0.27 J/m² for this one", "HfSe₃ ends, before relaxing and in one cell of its face, in Se₂, Hf at 1.6 Å, Se at 2.6 Å", "WO₃ ends, before relaxing and in one cell of its face, in O, WO₄ at 2.0 Å, W at 2.3 Å (the cut goes through a plane of O₂, and leaves it partly filled, with O)"], "other_endings": [], "bonding": "shortest distance across 3.08 Å (O–Se, the film's atom first); contacts within 1.17 times their covalent radii and 0.7 Å of both atoms' shortest: none", "structure": {"cell_A": [[-7.446, 0.0, 0.0], [-3.723, -10.753, 0.0], [0.0, 0.0, 64.8]], "symbols": "Se Se Hf Se Se Hf Se Se Se Se Hf Se Se Hf Se Se Se Se Hf Se Se Hf Se Se Se Se Hf Se Se Hf Se Se Se Se Hf Se Se Hf Se Se Se Se Hf Se Se Hf Se Se Se Se Hf Se Se Hf Se Se Se Se Hf Se Se Hf Se Se Se Se Hf Se Se Hf Se Se Se Se Hf Se Se Hf Se Se Se Se Hf Se Se Hf Se Se Se Se Hf Se Se Hf Se Se O W O O O O W O O W O O O O W O O W O O O O W O O W O O O O W O O W O O O O W O O W O O O O W O O W O O O O W O O W O O O O W O O W O O O O W O O W O O O O W O O W O O O O W O O W O O O O W O O W O O O O W O O W O O O O W O O W O O O O W O O W O O O O W O O W O O O O W O O W O O O O W O", "substrate_atoms": 96, "positions_from_the_learned_potential_A": [[-6.51, -0.21, 6.52], [-6.52, -3.23, 6.54], [-4.66, -4.42, 8.14], [-4.65, -1.73, 9.13], [-6.52, -4.42, 10.11], [-6.52, -1.73, 11.1], [-4.65, -2.92, 12.7], [-4.65, -0.56, 12.73], [-6.52, -4.36, 15.94], [-6.52, -2.0, 15.97], [-4.65, -3.19, 17.57], [-4.65, -0.5, 18.55], [-6.52, -3.19, 19.54], [-6.52, -0.5, 20.52], [-4.65, -1.69, 22.11], [-4.65, -4.71, 22.15], [-6.52, -3.13, 25.36], [-6.52, -0.77, 25.39], [-4.65, -1.96, 26.99], [-4.65, -4.65, 27.95], [-6.51, -1.96, 28.95], [-6.51, -4.66, 29.93], [-4.64, -0.46, 31.53], [-4.67, -3.48, 31.52], [-2.79, -0.21, 6.52], [-2.8, -3.23, 6.54], [-8.38, -4.42, 8.14], [-0.93, -1.73, 9.13], [-2.79, -4.42, 10.11], [-2.79, -1.73, 11.1], [-8.38, -2.92, 12.7], [-0.93, -0.56, 12.73], [-2.79, -4.36, 15.94], [-2.79, -2.0, 15.97], [-8.38, -3.19, 17.57], [-0.93, -0.5, 18.55], [-2.79, -3.19, 19.54], [-2.79, -0.5, 20.52], [-0.93, -1.69, 22.11], [-8.38, -4.71, 22.15], [-2.79, -3.13, 25.36], [-2.79, -0.77, 25.39], [-0.93, -1.96, 26.99], [-8.37, -4.65, 27.95], [-2.79, -1.96, 28.95], [-2.78, -4.64, 29.94], [-0.95, -0.46, 31.52], [-8.35, -3.48, 31.52], [-6.51, -5.59, 6.52], [-6.52, -8.61, 6.54], [-4.66, -9.79, 8.14], [-4.65, -7.1, 9.13], [-6.52, -9.8, 10.11], [-6.52, -7.11, 11.1], [-4.65, -8.3, 12.7], [-4.65, -5.94, 12.73], [-6.52, -9.74, 15.94], [-6.52, -7.38, 15.97], [-4.65, -8.57, 17.57], [-4.65, -5.88, 18.55], [-6.52, -8.57, 19.54], [-6.52, -5.88, 20.52], [-4.65, -7.07, 22.11], [-4.65, -10.08, 22.15], [-6.52, -8.51, 25.36], [-6.52, -6.14, 25.39], [-4.65, -7.34, 26.99], [-4.65, -10.02, 27.97], [-6.51, -7.34, 28.95], [-6.52, -10.02, 29.95], [-4.62, -5.83, 31.51], [-4.67, -8.86, 31.58], [-2.79, -5.59, 6.52], [-10.24, -8.61, 6.54], [-8.38, -9.79, 8.14], [-8.38, -7.1, 9.13], [-10.24, -9.8, 10.11], [-2.79, -7.11, 11.1], [-8.38, -8.3, 12.7], [-8.38, -5.94, 12.73], [-10.24, -9.74, 15.94], [-2.79, -7.38, 15.97], [-8.38, -8.57, 17.57], [-8.38, -5.88, 18.55], [-10.24, -8.57, 19.54], [-2.79, -5.88, 20.52], [-8.38, -7.07, 22.11], [-8.38, -10.08, 22.15], [-10.24, -8.51, 25.36], [-2.79, -6.14, 25.39], [-8.38, -7.34, 26.99], [-8.38, -10.02, 27.97], [-2.79, -7.34, 28.96], [-10.24, -10.02, 29.97], [-8.38, -5.83, 31.52], [-8.38, -8.86, 31.59], [-6.54, -10.36, 58.28], [-6.47, -10.36, 56.59], [-8.4, -6.49, 56.28], [-6.94, -8.54, 56.3], [-8.46, -10.68, 56.21], [-10.02, -8.63, 56.32], [-6.49, -6.81, 55.8], [-6.54, -10.37, 54.22], [-6.54, -6.8, 54.08], [-6.45, -10.34, 52.48], [-8.42, -6.47, 52.2], [-6.98, -8.58, 52.17], [-8.43, -10.7, 52.13], [-10.02, -8.58, 52.16], [-6.45, -6.82, 51.84], [-6.55, -10.36, 50.22], [-6.55, -6.78, 50.1], [-6.45, -10.34, 48.48], [-8.42, -6.47, 48.19], [-6.98, -8.58, 48.17], [-8.43, -10.7, 48.12], [-10.02, -8.58, 48.15], [-6.45, -6.82, 47.84], [-6.55, -10.36, 46.22], [-6.55, -6.78, 46.09], [-6.45, -10.34, 44.47], [-8.42, -6.47, 44.19], [-6.98, -8.58, 44.16], [-8.43, -10.7, 44.12], [-10.02, -8.58, 44.15], [-6.45, -6.82, 43.83], [-6.55, -10.36, 42.21], [-6.55, -6.78, 42.09], [-6.45, -10.34, 40.47], [-8.42, -6.47, 40.19], [-6.98, -8.58, 40.16], [-8.43, -10.7, 40.11], [-10.02, -8.58, 40.14], [-6.44, -6.82, 39.77], [-6.61, -10.3, 38.13], [-6.51, -6.82, 38.03], [-6.68, -10.39, 36.42], [-8.38, -6.49, 35.99], [-6.87, -8.63, 35.85], [-8.42, -10.7, 36.01], [-9.94, -8.56, 36.01], [-6.4, -6.82, 35.62], [-6.46, -6.79, 33.93], [-2.81, -6.77, 58.28], [-2.75, -6.77, 56.59], [-4.68, -2.91, 56.28], [-3.22, -4.95, 56.3], [-4.74, -7.1, 56.21], [-6.3, -5.05, 56.32], [-2.76, -3.23, 55.8], [-2.81, -6.78, 54.22], [-2.81, -3.21, 54.08], [-2.72, -6.76, 52.48], [-4.7, -2.88, 52.2], [-3.26, -5.0, 52.17], [-4.7, -7.11, 52.13], [-6.3, -5.0, 52.16], [-2.73, -3.24, 51.84], [-2.82, -6.78, 50.22], [-2.83, -3.2, 50.1], [-2.72, -6.76, 48.48], [-4.7, -2.88, 48.19], [-3.26, -5.0, 48.17], [-4.7, -7.11, 48.12], [-6.3, -5.0, 48.15], [-2.73, -3.24, 47.84], [-2.82, -6.78, 46.22], [-2.83, -3.2, 46.09], [-2.72, -6.76, 44.47], [-4.7, -2.88, 44.19], [-3.26, -5.0, 44.16], [-4.7, -7.11, 44.12], [-6.3, -5.0, 44.15], [-2.73, -3.24, 43.83], [-2.82, -6.78, 42.21], [-2.83, -3.2, 42.09], [-2.72, -6.76, 40.47], [-4.7, -2.88, 40.19], [-3.26, -5.0, 40.16], [-4.7, -7.11, 40.11], [-6.3, -5.0, 40.14], [-2.72, -3.24, 39.77], [-2.77, -6.7, 38.12], [-2.78, -3.26, 38.03], [-2.69, -6.77, 36.41], [-4.65, -2.9, 36.03], [-3.14, -5.05, 35.82], [-4.6, -7.1, 35.94], [-6.21, -4.96, 35.92], [-2.68, -3.22, 35.65], [-2.75, -3.09, 33.96], [-6.54, -3.19, 58.28], [-6.47, -3.19, 56.59], [-4.68, -10.07, 56.28], [-6.94, -1.37, 56.3], [-8.46, -3.51, 56.21], [-2.57, -1.46, 56.32], [-10.21, -10.4, 55.8], [-6.54, -3.2, 54.22], [-10.26, -10.38, 54.08], [-6.45, -3.18, 52.48], [-4.7, -10.05, 52.2], [-6.98, -1.41, 52.17], [-8.43, -3.53, 52.13], [-2.58, -1.41, 52.16], [-10.17, -10.4, 51.84], [-6.55, -3.2, 50.22], [-10.28, -10.37, 50.1], [-6.45, -3.18, 48.48], [-4.7, -10.05, 48.19], [-6.98, -1.41, 48.17], [-8.43, -3.53, 48.12], [-2.58, -1.41, 48.15], [-10.17, -10.4, 47.84], [-6.55, -3.2, 46.22], [-10.28, -10.37, 46.09], [-6.45, -3.18, 44.47], [-4.7, -10.05, 44.19], [-6.98, -1.41, 44.16], [-8.43, -3.53, 44.12], [-2.58, -1.41, 44.15], [-10.17, -10.4, 43.83], [-6.55, -3.2, 42.21], [-10.28, -10.37, 42.09], [-6.45, -3.18, 40.47], [-4.7, -10.05, 40.19], [-6.98, -1.41, 40.16], [-8.43, -3.53, 40.11], [-2.58, -1.41, 40.14], [-10.17, -10.41, 39.77], [-6.51, -3.17, 38.12], [-10.27, -10.41, 38.03], [-6.41, -3.19, 36.41], [-4.75, -10.07, 35.95], [-6.86, -1.48, 35.84], [-8.33, -3.53, 35.94], [-2.47, -1.38, 36.03], [-10.41, -10.36, 35.66], [-10.31, -10.28, 33.97]], "relaxed_positions_A": [[-6.51, -0.21, 6.52], [-6.52, -3.23, 6.54], [-4.66, -4.42, 8.14], [-4.65, -1.73, 9.13], [-6.52, -4.42, 10.11], [-6.52, -1.73, 11.1], [-4.65, -2.92, 12.7], [-4.65, -0.56, 12.73], [-6.52, -4.36, 15.94], [-6.52, -2.0, 15.97], [-4.65, -3.19, 17.57], [-4.65, -0.5, 18.55], [-6.52, -3.19, 19.54], [-6.52, -0.5, 20.52], [-4.65, -1.69, 22.11], [-4.65, -4.71, 22.15], [-6.52, -3.13, 25.36], [-6.52, -0.77, 25.39], [-4.65, -1.96, 26.99], [-4.65, -4.65, 27.96], [-6.51, -1.96, 28.95], [-6.51, -4.67, 29.92], [-4.65, -0.45, 31.56], [-4.68, -3.47, 31.52], [-2.79, -0.21, 6.52], [-2.8, -3.23, 6.54], [-8.38, -4.42, 8.14], [-0.93, -1.73, 9.13], [-2.79, -4.42, 10.11], [-2.79, -1.73, 11.1], [-8.38, -2.92, 12.7], [-0.93, -0.56, 12.73], [-2.79, -4.36, 15.94], [-2.79, -2.0, 15.97], [-8.38, -3.19, 17.57], [-0.93, -0.5, 18.55], [-2.79, -3.19, 19.54], [-2.79, -0.5, 20.52], [-0.93, -1.69, 22.11], [-8.38, -4.71, 22.15], [-2.79, -3.13, 25.36], [-2.79, -0.77, 25.39], [-0.93, -1.96, 26.99], [-8.38, -4.65, 27.96], [-2.79, -1.96, 28.95], [-2.79, -4.63, 29.93], [-0.95, -0.45, 31.55], [-8.34, -3.46, 31.52], [-6.51, -5.59, 6.52], [-6.52, -8.61, 6.54], [-4.66, -9.79, 8.14], [-4.65, -7.1, 9.13], [-6.52, -9.8, 10.11], [-6.52, -7.11, 11.1], [-4.65, -8.3, 12.7], [-4.65, -5.94, 12.73], [-6.52, -9.74, 15.94], [-6.52, -7.38, 15.97], [-4.65, -8.57, 17.57], [-4.65, -5.88, 18.55], [-6.52, -8.57, 19.54], [-6.52, -5.88, 20.52], [-4.65, -7.07, 22.11], [-4.65, -10.08, 22.15], [-6.52, -8.51, 25.36], [-6.52, -6.14, 25.39], [-4.65, -7.34, 26.99], [-4.65, -10.02, 27.97], [-6.52, -7.34, 28.96], [-6.52, -10.02, 29.94], [-4.62, -5.82, 31.54], [-4.66, -8.85, 31.57], [-2.79, -5.59, 6.52], [-10.24, -8.61, 6.54], [-8.38, -9.79, 8.14], [-8.38, -7.1, 9.13], [-10.24, -9.8, 10.11], [-2.79, -7.11, 11.1], [-8.38, -8.3, 12.7], [-8.38, -5.94, 12.73], [-10.24, -9.74, 15.94], [-2.79, -7.38, 15.97], [-8.38, -8.57, 17.57], [-8.38, -5.88, 18.55], [-10.24, -8.57, 19.54], [-2.79, -5.88, 20.52], [-8.38, -7.07, 22.11], [-8.38, -10.08, 22.15], [-10.24, -8.51, 25.36], [-2.79, -6.14, 25.39], [-8.38, -7.34, 26.99], [-8.38, -10.02, 27.97], [-2.79, -7.34, 28.96], [-10.24, -10.02, 29.95], [-8.4, -5.82, 31.55], [-8.38, -8.85, 31.58], [-6.53, -10.36, 58.17], [-6.46, -10.36, 56.48], [-8.39, -6.49, 56.17], [-6.93, -8.54, 56.19], [-8.45, -10.68, 56.1], [-10.01, -8.63, 56.21], [-6.47, -6.81, 55.69], [-6.53, -10.37, 54.11], [-6.52, -6.8, 53.97], [-6.43, -10.35, 52.37], [-8.41, -6.47, 52.09], [-6.97, -8.58, 52.06], [-8.42, -10.7, 52.02], [-10.01, -8.59, 52.05], [-6.44, -6.82, 51.73], [-6.54, -10.37, 50.11], [-6.54, -6.78, 49.99], [-6.43, -10.35, 48.37], [-8.41, -6.47, 48.09], [-6.97, -8.58, 48.06], [-8.42, -10.7, 48.01], [-10.01, -8.59, 48.04], [-6.44, -6.82, 47.73], [-6.54, -10.37, 46.11], [-6.54, -6.78, 45.99], [-6.43, -10.35, 44.37], [-8.41, -6.47, 44.08], [-6.97, -8.58, 44.05], [-8.42, -10.7, 44.01], [-10.01, -8.59, 44.04], [-6.44, -6.82, 43.72], [-6.54, -10.37, 42.1], [-6.54, -6.78, 41.98], [-6.43, -10.35, 40.36], [-8.41, -6.47, 40.08], [-6.97, -8.58, 40.05], [-8.42, -10.7, 40.01], [-10.01, -8.59, 40.04], [-6.44, -6.83, 39.71], [-6.57, -10.33, 38.14], [-6.51, -6.82, 37.97], [-6.66, -10.39, 36.42], [-8.38, -6.47, 35.99], [-6.87, -8.63, 35.87], [-8.42, -10.71, 36.04], [-9.92, -8.55, 35.99], [-6.4, -6.82, 35.61], [-6.47, -6.81, 33.92], [-2.8, -6.78, 58.17], [-2.74, -6.77, 56.48], [-4.66, -2.91, 56.17], [-3.2, -4.96, 56.19], [-4.73, -7.1, 56.1], [-6.29, -5.05, 56.21], [-2.75, -3.23, 55.69], [-2.8, -6.79, 54.11], [-2.8, -3.22, 53.97], [-2.71, -6.76, 52.37], [-4.69, -2.88, 52.09], [-3.25, -5.0, 52.06], [-4.69, -7.11, 52.02], [-6.29, -5.0, 52.05], [-2.71, -3.24, 51.73], [-2.81, -6.78, 50.11], [-2.82, -3.2, 49.99], [-2.71, -6.76, 48.37], [-4.69, -2.88, 48.09], [-3.25, -5.0, 48.06], [-4.69, -7.11, 48.01], [-6.29, -5.0, 48.04], [-2.71, -3.24, 47.73], [-2.81, -6.78, 46.11], [-2.82, -3.2, 45.99], [-2.71, -6.76, 44.37], [-4.69, -2.88, 44.08], [-3.25, -5.0, 44.05], [-4.69, -7.11, 44.01], [-6.29, -5.0, 44.04], [-2.71, -3.24, 43.72], [-2.81, -6.78, 42.1], [-2.82, -3.2, 41.98], [-2.71, -6.76, 40.36], [-4.69, -2.88, 40.08], [-3.25, -5.0, 40.05], [-4.69, -7.11, 40.01], [-6.29, -5.0, 40.04], [-2.72, -3.24, 39.71], [-2.76, -6.72, 38.12], [-2.79, -3.25, 37.97], [-2.69, -6.77, 36.4], [-4.65, -2.89, 36.02], [-3.14, -5.05, 35.82], [-4.6, -7.11, 35.93], [-6.2, -4.96, 35.9], [-2.68, -3.22, 35.63], [-2.75, -3.12, 33.95], [-6.53, -3.19, 58.17], [-6.46, -3.19, 56.48], [-4.66, -10.08, 56.17], [-6.93, -1.37, 56.19], [-8.45, -3.51, 56.1], [-2.56, -1.46, 56.21], [-10.2, -10.4, 55.69], [-6.53, -3.2, 54.11], [-10.25, -10.38, 53.97], [-6.43, -3.18, 52.37], [-4.69, -10.05, 52.09], [-6.97, -1.42, 52.06], [-8.42, -3.53, 52.02], [-2.57, -1.42, 52.05], [-10.16, -10.41, 51.73], [-6.54, -3.2, 50.11], [-10.27, -10.37, 49.99], [-6.43, -3.18, 48.37], [-4.69, -10.05, 48.09], [-6.97, -1.42, 48.06], [-8.42, -3.53, 48.01], [-2.57, -1.42, 48.04], [-10.16, -10.41, 47.73], [-6.54, -3.2, 46.11], [-10.27, -10.37, 45.99], [-6.43, -3.18, 44.37], [-4.69, -10.05, 44.08], [-6.97, -1.42, 44.05], [-8.42, -3.53, 44.01], [-2.57, -1.42, 44.04], [-10.16, -10.41, 43.72], [-6.54, -3.2, 42.1], [-10.27, -10.37, 41.98], [-6.43, -3.18, 40.36], [-4.69, -10.05, 40.08], [-6.97, -1.42, 40.05], [-8.42, -3.53, 40.01], [-2.57, -1.42, 40.04], [-10.17, -10.41, 39.72], [-6.49, -3.17, 38.12], [-10.29, -10.41, 37.98], [-6.42, -3.19, 36.4], [-4.75, -10.06, 35.93], [-6.87, -1.48, 35.83], [-8.32, -3.53, 35.94], [-2.47, -1.37, 35.98], [-10.4, -10.36, 35.64], [-10.29, -10.29, 33.96]], "largest_force_eV_per_A": 0.024}, "notes_on_the_results": {"warnings": ["In the slab of WO₃, the elements' potentials have shifted from the bulk's by amounts that differ by 0.33 eV, and their mean places its edges.", "WO₃'s bare levels, and so the dipole, are those of its partly filled plane, and may be far from a real surface's. So may the line-up, where the crystals hardly bond.", "In r²SCAN's narrower gaps the two crystals' bands overlap, so charge that passes between them may make the offsets too small.", "In the joined cell, through much of the slab of WO₃, some distances between neighbours have changed by about 0.6 Å beyond any strain, so it may no longer have the structure that is named."]}, "run_times": ["structure search with the learned potential PET-MAD and D3 (240 atoms): 557 s on 16 vCPUs (AMD EPYC).", "r²SCAN+rVV10 potentials and edges of a bulk crystal in our DFT code, 2 runs (8 atoms): 6 to 8 s each on 16 vCPUs (AMD EPYC, Intel Xeon).", "HSE06 band edges of a bulk crystal in our DFT code, 2 runs (8 atoms): 5 to 15 s each on 16 vCPUs (AMD EPYC).", "r²SCAN+rVV10 relaxation of a slab in our DFT code, 3 runs (96 to 240 atoms): 72 to 2,187 s each on 16 vCPUs (AMD EPYC, Intel Xeon).", "r²SCAN+rVV10 single point of a slab in our DFT code, 3 runs (96 to 240 atoms): 138 to 712 s each on 16 vCPUs (Intel Xeon)."]}